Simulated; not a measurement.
{"material": "R-3m PtCoO₂(0001) on Pca2₁ HfO₂(210)", "family": "metals on semiconductors and insulators", "design": {"substrate": "HfO2 Pca2_1", "film": "PtCoO2", "fit": 1}, "method": "One abrupt interface between two stoichiometric slabs in vacuum, at 0 K, with the film strained to the substrate. Indices are on the axes of each space group's standard setting. Each crystal was relaxed beforehand in r²SCAN+rVV10 in VASP. The learned potential PET-MAD ranked its faces and endings, and with D3 chose the arrangement, and but for magnetic metals and some other magnets set the film's thinning and inner displacements and each slab's far face, which DFT holds as they are. r²SCAN+rVV10 in our DFT code (PAW, 480 eV, dipole correction) relaxed up to 6 Å on each side of the interface, and the same atoms of each slab alone, for up to three pairs of endings. The values are those of the pair with the highest work of separation less the cost of its two cuts, which is the potential's less what the bare slabs gain in DFT. Band edges are those of the unstrained bulk crystals in HSE06, plus any spin–orbit shift from r²SCAN in VASP, lined up by the atoms' potentials in each slab's middle, and followed to the interface along any field there.", "check_against_measurements": {"summary": "The barriers were compared with published measurements on 249 pairs, whatever face was measured and with a pair's two barriers related by its measured gap, and were 0.45 eV off for electrons and 0.53 for holes (root mean square), with the largest misses on wide gaps. Their differences between two substrates under one metal beat predicting none, though for electrons only narrowly without the gaps of over 5 eV, but those between two metals on one substrate didn't: they were 0.44 eV off against 0.38, though 70% of those measured at 0.2 eV or more had the right sign. The works were compared with those of 62 pairs, mostly from liquid drops on ceramics or glass and then raised by 28% (the median by which the solid metals' calculated surface energies exceed their liquids' measured surface tensions), and were 0.76 J/m² too high on average, most of all on nitrides, SiC and diamond, and their differences were worse than predicting none (1.04 against 0.54 J/m²). The dipole is unchecked. Where two metals' barriers were calculated to differ by 0.65 eV or more, the measured difference was typically a third of that, so a ranking of metals is the calculation's, and may not hold in real contacts. The 25 electron barriers that were calculated at 0.6 eV or less, with 1.5 eV or more for holes, were 0.5 eV too low on average. About a fifth of the library was added after this comparison: most of its magnets, ordered alloys and semimetals, every crystal of over 24 atoms, and those with Pr, Nd or a noble gas. Eleven electron barriers with those metals, seven of them Cr's, were then 0.77 eV off, or 0.43 without Cr on BN, which was 2.2 eV too low. Three more were stopped unfinished.", "properties": {"electron barrier": {"bar": "missed, with an error in a change of substrate of 0.63 eV, against a bar of 0.40 and 1.31 for predicting no change", "least_change_taken_as_resolved": "0.65 eV"}, "hole barrier": {"bar": "missed, with an error in a change of substrate of 0.80 eV, against a bar of 0.40 and 1.71 for predicting no change", "least_change_taken_as_resolved": "0.8 eV"}}, "failed": {"a barrier's change between two metals on one substrate": "an error of 0.44 eV, against a bar of 0.40 and 0.38 for predicting no change", "work of separation": "an error in a change of 1.04 J/m², against a bar of 0.45 and 0.54 for predicting no change"}}, "known_limit": "Against measurements of liquid metals on crystals with a gap, this method's works of separation did worse than predicting no change. They are those of ideal, clean faces, and can be many times the measured ones, above all on diamond, SiC and nitrides.", "warnings": ["Nothing tests how far the two crystals would react in time, or whether this interface could be grown. Other faces, endings or oxygen contents can give very different values."], "substrate": {"formula": "HfO2", "space_group": "Pca2_1", "lattice_lengths_A": [5.223, 5.015, 5.037], "face": "(210)", "cells_in_the_ending": 1, "outer_planes_before_relaxing": "HfO, HfO at 0.3 Å, O₃ at 0.7 Å, O₂ at 1.1 Å", "on_the_relaxed_bare_face": "each element's outermost atom lies at a depth of 0.0 Å for O and 0.7 Å for Hf", "hse06_gap_eV": 6.04, "r2scan_rvv10_gap_without_spin_orbit_coupling_eV": 4.95, "spin_orbit_coupling_included": true, "bare_ionisation_energy_eV": 7.76, "bare_electron_affinity_eV": 1.72}, "film": {"formula": "PtCoO2", "space_group": "R-3m", "lattice_lengths_A": [2.815, 2.815, 17.819], "face": "(0001)", "cells_in_the_ending": 1, "outer_planes_before_relaxing": "Pt, O at 2.0 Å, Co at 3.0 Å", "on_the_relaxed_bare_face": "each element's outermost atom lies at a depth of 0.0 Å for Pt, 2.0 Å for O and 3.0 Å for Co", "note": "The lattice lengths are the unstrained crystal's, and the bare levels the strained film's.", "bare_work_function_eV": 5.1}, "fit": "8 cells of PtCoO₂(0001) on 1 of HfO₂(210), with [10-10] along [001], in 57.0 Å² and 160 atoms; the film is strained by +3.3% and +0.4% in the plane and −0.5% along its normal", "values": {"electron_barrier_eV": 2.53, "hole_barrier_eV": 3.51, "work_of_separation_J_per_m2": 2.73, "shortest_distance_across_A": 1.98, "interface_dipole_eV": 0.84}, "standard_errors": {}, "definitions": {"electron_barrier_eV": "The substrate's conduction edge less the Fermi level.", "hole_barrier_eV": "The Fermi level less the substrate's valence edge.", "work_of_separation_J_per_m2": "The energy to part the interface into two relaxed slabs, with the film still strained.", "shortest_distance_across_A": "The shortest distance between an atom of the substrate and one of the film.", "interface_dipole_eV": "How far joining raises the film's levels against the substrate's, from where a common vacuum level puts them."}, "search": ["the learned potential PET-MAD, with D3's dispersion, relaxed 32 placings of 2 pairs of endings, and has a work of separation of 2.60 J/m² for this one", "HfO₂ ends, before relaxing and in one cell of its face, in HfO, HfO at 0.3 Å, O₃ at 0.7 Å, O₂ at 1.1 Å", "PtCoO₂ ends, before relaxing and in one cell of its face, in Pt, O at 2.0 Å, Co at 3.0 Å"], "other_endings": [], "bonding": "shortest distance across 1.98 Å (Pt–O, the film's atom first); contacts within 1.17 times their covalent radii and 0.7 Å of both atoms' shortest: Pt–O 10.5 per nm² at 1.98–2.23 Å, Pt–Hf 7.0 per nm² at 2.55–2.76 Å", "structure": {"cell_A": [[5.037, 0.0, 0.0], [0.0, 11.308, 0.0], [0.0, 0.0, 43.2]], "symbols": "O Hf Hf O O O O O O Hf Hf O O Hf Hf O O O O O O Hf Hf O O Hf Hf O O O O O O Hf Hf O O Hf Hf O O O O O O Hf Hf O O Hf Hf O O O O O O Hf Hf O O Hf Hf O O O O O O Hf Hf O O Hf Hf O O O O O O Hf Hf O O Hf Hf O O O O O O Hf Hf O O Co O Pt O Co O Pt O Co O Pt O Co O Pt O Co O Pt O Co O Pt O Co O Pt O Co O Pt O Co O Pt O Co O Pt O Co O Pt O Co O Pt O Co O Pt O Co O Pt O Co O Pt O Co O Pt", "substrate_atoms": 96, "positions_from_the_learned_potential_A": [[0.89, 6.33, 7.01], [2.06, 5.0, 7.83], [0.14, 10.59, 7.68], [1.14, 0.82, 7.01], [1.35, 8.99, 7.79], [3.92, 8.88, 7.95], [0.92, 3.38, 7.98], [3.43, 3.36, 8.05], [3.42, 0.03, 8.37], [2.26, 1.74, 8.4], [0.12, 7.4, 8.52], [3.45, 6.15, 8.72], [0.9, 10.84, 9.49], [2.62, 9.5, 9.38], [4.83, 3.63, 9.67], [0.98, 5.5, 9.53], [1.15, 2.04, 10.1], [3.68, 1.97, 10.3], [1.32, 8.01, 10.22], [3.85, 7.97, 10.41], [3.19, 4.41, 10.72], [2.59, 6.34, 10.75], [4.98, 0.49, 11.07], [3.27, 10.61, 11.02], [0.64, 3.85, 11.74], [2.44, 2.75, 11.8], [0.01, 8.21, 12.09], [0.72, 10.09, 12.1], [1.26, 6.49, 12.4], [3.78, 6.42, 12.54], [1.26, 1.2, 12.59], [3.78, 1.12, 12.73], [3.21, 8.82, 13.01], [2.52, 10.73, 13.04], [0.0, 4.92, 13.34], [3.21, 3.81, 13.35], [0.69, 8.25, 14.11], [2.52, 7.14, 14.11], [0.0, 1.33, 14.42], [0.69, 3.24, 14.44], [1.26, 10.94, 14.72], [3.78, 10.86, 14.86], [1.26, 5.64, 14.91], [3.78, 5.57, 15.05], [3.21, 1.96, 15.33], [2.52, 3.87, 15.35], [0.0, 9.37, 15.66], [3.21, 8.26, 15.66], [0.69, 1.39, 16.42], [2.52, 0.28, 16.43], [0.0, 5.78, 16.73], [0.69, 7.69, 16.76], [1.26, 4.08, 17.04], [3.78, 4.0, 17.18], [1.26, 10.09, 17.22], [3.78, 10.02, 17.36], [3.21, 6.41, 17.64], [2.52, 8.32, 17.67], [0.0, 2.51, 17.97], [3.21, 1.4, 17.98], [0.69, 5.84, 18.74], [2.52, 4.73, 18.75], [0.0, 10.23, 19.05], [0.69, 0.83, 19.07], [1.26, 8.53, 19.35], [3.78, 8.45, 19.49], [1.26, 3.23, 19.54], [3.78, 3.13, 19.73], [3.22, 10.86, 19.97], [2.51, 1.42, 19.97], [5.02, 6.93, 20.28], [3.24, 5.78, 20.36], [0.69, 10.3, 21.08], [2.48, 9.14, 21.04], [0.1, 3.36, 21.3], [0.8, 5.29, 21.29], [1.27, 1.66, 21.71], [3.79, 1.65, 21.89], [1.22, 7.66, 21.87], [3.73, 7.53, 22.04], [3.76, 4.21, 22.54], [2.45, 5.84, 22.39], [5.01, 0.11, 22.65], [3.17, 10.3, 22.55], [1.35, 3.82, 23.14], [2.61, 2.27, 23.45], [4.9, 7.85, 23.67], [0.63, 9.71, 23.7], [1.17, 6.41, 24.2], [3.64, 6.04, 24.33], [1.29, 0.93, 24.22], [3.84, 0.44, 24.44], [3.2, 8.53, 24.53], [2.41, 10.34, 24.5], [5.03, 4.61, 24.41], [4.06, 2.89, 24.63], [2.04, 11.29, 36.19], [1.19, 9.87, 35.34], [0.34, 8.46, 34.36], [0.34, 8.46, 32.39], [0.33, 8.44, 30.38], [2.03, 11.29, 29.43], [1.16, 9.87, 28.54], [0.84, 9.62, 26.54], [2.04, 2.8, 36.19], [1.19, 1.39, 35.34], [0.34, 11.28, 34.36], [0.34, 11.28, 32.39], [0.36, 11.28, 30.38], [2.03, 2.81, 29.46], [1.2, 1.39, 28.45], [1.29, 1.26, 26.41], [4.56, 1.39, 36.19], [3.71, 11.28, 35.34], [2.86, 9.87, 34.36], [2.86, 9.87, 32.39], [2.86, 9.87, 30.39], [4.55, 1.39, 29.45], [3.71, 11.29, 28.48], [3.84, 0.16, 26.5], [2.04, 5.63, 36.19], [1.19, 4.22, 35.34], [0.34, 2.8, 34.36], [0.34, 2.8, 32.39], [0.36, 2.8, 30.4], [2.0, 5.63, 29.45], [1.16, 4.22, 28.59], [1.42, 4.01, 26.49], [4.56, 4.22, 36.19], [3.71, 2.8, 35.34], [2.86, 1.39, 34.36], [2.86, 1.39, 32.39], [2.89, 1.38, 30.39], [4.54, 4.22, 29.47], [3.71, 2.82, 28.54], [3.87, 2.86, 26.58], [2.04, 8.46, 36.19], [1.19, 7.04, 35.34], [0.34, 5.63, 34.36], [0.34, 5.63, 32.39], [0.34, 5.65, 30.39], [2.0, 8.45, 29.45], [1.13, 7.02, 28.43], [1.1, 6.82, 26.39], [4.56, 7.04, 36.19], [3.71, 5.63, 35.34], [2.86, 4.22, 34.36], [2.86, 4.22, 32.39], [2.86, 4.23, 30.4], [4.51, 7.04, 29.42], [3.66, 5.62, 28.47], [3.59, 5.75, 26.46], [4.56, 9.87, 36.19], [3.71, 8.46, 35.34], [2.86, 7.04, 34.36], [2.86, 7.04, 32.39], [2.86, 7.05, 30.38], [4.53, 9.87, 29.46], [3.65, 8.47, 28.5], [3.44, 8.5, 26.52]], "relaxed_positions_A": [[0.89, 6.33, 7.01], [2.06, 5.0, 7.83], [0.14, 10.59, 7.68], [1.14, 0.82, 7.01], [1.35, 8.99, 7.79], [3.92, 8.88, 7.95], [0.92, 3.38, 7.98], [3.43, 3.36, 8.05], [3.42, 0.03, 8.37], [2.26, 1.74, 8.4], [0.12, 7.4, 8.52], [3.45, 6.15, 8.72], [0.9, 10.84, 9.49], [2.62, 9.5, 9.38], [4.83, 3.63, 9.67], [0.98, 5.5, 9.53], [1.15, 2.04, 10.1], [3.68, 1.97, 10.3], [1.32, 8.01, 10.22], [3.85, 7.97, 10.41], [3.19, 4.41, 10.72], [2.59, 6.34, 10.75], [4.98, 0.49, 11.07], [3.27, 10.61, 11.02], [0.64, 3.85, 11.74], [2.44, 2.75, 11.8], [0.01, 8.21, 12.09], [0.72, 10.09, 12.1], [1.26, 6.49, 12.4], [3.78, 6.42, 12.54], [1.26, 1.2, 12.59], [3.78, 1.12, 12.73], [3.21, 8.82, 13.01], [2.52, 10.73, 13.04], [0.0, 4.92, 13.34], [3.21, 3.81, 13.35], [0.69, 8.25, 14.11], [2.52, 7.14, 14.11], [0.0, 1.33, 14.42], [0.69, 3.24, 14.44], [1.26, 10.94, 14.72], [3.78, 10.86, 14.86], [1.26, 5.64, 14.91], [3.78, 5.57, 15.05], [3.21, 1.96, 15.33], [2.52, 3.87, 15.35], [0.0, 9.37, 15.66], [3.21, 8.26, 15.66], [0.69, 1.39, 16.42], [2.52, 0.28, 16.43], [0.0, 5.78, 16.73], [0.69, 7.69, 16.76], [1.26, 4.08, 17.04], [3.78, 4.0, 17.18], [1.26, 10.09, 17.22], [3.78, 10.02, 17.36], [3.21, 6.41, 17.64], [2.52, 8.32, 17.67], [0.0, 2.51, 17.97], [3.21, 1.4, 17.98], [0.69, 5.84, 18.74], [2.52, 4.73, 18.75], [0.0, 10.23, 19.05], [0.69, 0.83, 19.07], [1.26, 8.53, 19.35], [3.78, 8.45, 19.49], [1.26, 3.23, 19.54], [3.78, 3.13, 19.72], [3.21, 10.86, 19.94], [2.51, 1.42, 20.0], [5.03, 6.93, 20.3], [3.24, 5.78, 20.35], [0.67, 10.31, 21.02], [2.47, 9.15, 21.05], [0.09, 3.35, 21.31], [0.8, 5.29, 21.29], [1.24, 1.62, 21.72], [3.76, 1.66, 21.9], [1.26, 7.64, 21.86], [3.77, 7.53, 22.07], [3.78, 4.22, 22.54], [2.48, 5.84, 22.42], [4.98, 0.09, 22.64], [3.16, 10.32, 22.51], [1.37, 3.79, 23.06], [2.58, 2.24, 23.51], [4.98, 7.85, 23.7], [0.68, 9.68, 23.48], [1.23, 6.36, 24.19], [3.71, 6.01, 24.35], [1.27, 0.88, 24.25], [3.83, 0.33, 24.46], [3.3, 8.54, 24.54], [2.34, 10.28, 24.51], [5.09, 4.55, 24.39], [4.11, 2.83, 24.6], [2.12, 11.22, 36.21], [1.28, 9.8, 35.36], [0.42, 8.39, 34.38], [0.43, 8.39, 32.41], [0.42, 8.37, 30.4], [2.11, 11.22, 29.47], [1.25, 9.82, 28.6], [0.98, 9.43, 26.52], [2.12, 2.74, 36.21], [1.28, 1.32, 35.36], [0.42, 11.22, 34.38], [0.43, 11.22, 32.41], [0.44, 11.23, 30.42], [2.1, 2.74, 29.47], [1.28, 1.31, 28.46], [1.31, 1.15, 26.44], [4.64, 1.32, 36.21], [3.79, 11.22, 35.36], [2.94, 9.8, 34.38], [2.95, 9.8, 32.41], [2.94, 9.8, 30.42], [4.63, 1.32, 29.46], [3.79, 11.21, 28.51], [3.87, 0.04, 26.53], [2.12, 5.56, 36.21], [1.28, 4.15, 35.36], [0.42, 2.73, 34.38], [0.43, 2.73, 32.41], [0.44, 2.73, 30.41], [2.08, 5.55, 29.46], [1.25, 4.15, 28.59], [1.44, 3.91, 26.43], [4.64, 4.15, 36.21], [3.79, 2.74, 35.36], [2.94, 1.32, 34.38], [2.95, 1.32, 32.41], [2.98, 1.32, 30.41], [4.63, 4.15, 29.48], [3.78, 2.74, 28.54], [3.92, 2.77, 26.57], [2.12, 8.39, 36.21], [1.28, 6.98, 35.36], [0.42, 5.56, 34.38], [0.43, 5.56, 32.41], [0.42, 5.58, 30.41], [2.09, 8.39, 29.47], [1.22, 6.94, 28.42], [1.19, 6.72, 26.4], [4.64, 6.98, 36.21], [3.79, 5.56, 35.36], [2.94, 4.15, 34.38], [2.95, 4.15, 32.41], [2.94, 4.16, 30.42], [4.6, 6.97, 29.43], [3.74, 5.55, 28.47], [3.67, 5.69, 26.47], [4.64, 9.8, 36.21], [3.79, 8.39, 35.36], [2.94, 6.98, 34.38], [2.95, 6.98, 32.41], [2.95, 6.97, 30.39], [4.63, 9.8, 29.49], [3.74, 8.4, 28.51], [3.54, 8.45, 26.53]], "largest_force_eV_per_A": 0.076}, "run_times": ["structure search with the learned potential PET-MAD and D3 (160 atoms): 333 s on 16 vCPUs (AMD EPYC).", "r²SCAN+rVV10 potentials and edges of a bulk crystal in our DFT code (12 atoms): 10 s on 16 vCPUs (Intel Xeon).", "HSE06 band edges of a bulk crystal in our DFT code (12 atoms): 11 s on 16 vCPUs (AMD EPYC).", "r²SCAN+rVV10 relaxation of a slab in our DFT code, 3 runs (64 to 160 atoms): 119 to 1,658 s each on 16 vCPUs (AMD EPYC).", "r²SCAN+rVV10 single point of a slab in our DFT code, 3 runs (64 to 160 atoms): 72 to 706 s each on 16 vCPUs (AMD EPYC)."]}